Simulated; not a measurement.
{"material": "P6₃mc GaN(10-10) on I4₁/amd SrCu₂O₂(100)", "family": "junctions of semiconductors and insulators", "design": {"substrate": "SrCu2O2", "film": "GaN", "fit": 1}, "method": "One abrupt interface between two stoichiometric slabs in vacuum, at 0 K, with the film strained to the substrate. Indices are on the axes of each space group's standard setting. Each crystal was relaxed beforehand in r²SCAN+rVV10 in VASP. The learned potential PET-MAD ranked its faces and endings, and with D3 chose the arrangement, and but for magnetic metals and some other magnets set the film's thinning and inner displacements and each slab's far face, which DFT holds as they are. r²SCAN+rVV10 in our DFT code (PAW, 480 eV, dipole correction) relaxed up to 6 Å on each side of the interface, and the same atoms of each slab alone, for up to three pairs of endings. The values are those of the pair with the highest work of separation less the cost of its two cuts, which is the potential's less what the bare slabs gain in DFT. Band edges are those of the unstrained bulk crystals in HSE06, plus any spin–orbit shift from r²SCAN in VASP, lined up by the atoms' potentials in each slab's middle, and followed to the interface along any field there.", "check_against_measurements": {"summary": "The valence offsets were compared with published measurements on 103 pairs, whatever face was measured, and the conduction offsets on 40, many of them derived from measured gaps. They were 0.91 and 0.93 eV off (root mean square). Half of the valence offsets were within 0.38 eV, but 19 missed by over 1 eV, and the worst by 3.9 eV. Sorted afterwards, those with a face that is said to be made neutral by a partly filled plane, or with a warning of a field, did no better than predicting no change, and those with a gap of over 6 eV were about 1.2 eV off. The work and the dipole are unchecked. About a fifth of the library was added after this comparison: most of its magnets, ordered alloys and semimetals, every crystal of over 24 atoms, and those with Pr, Nd or a noble gas.", "properties": {"valence offset": {"bar": "missed, with a mean error in a change of 0.92 eV, against a bar of 0.35 and 1.76 for predicting no change", "least_change_taken_as_resolved": "0.95 eV"}, "conduction offset": {"bar": "missed, with a mean error in a change of 0.70 eV, against a bar of 0.35 and 1.42 for predicting no change", "least_change_taken_as_resolved": "0.95 eV"}}}, "known_limit": "Our DFT code often warns that a k-mesh, which is shifted off Γ, lacks the crystal's symmetry. For 107 bulk crystals with that warning, the HSE06 gaps were within 0.1 eV of VASP's. Its effect on the slabs is untested.", "warnings": ["Nothing tests how far the two crystals would react in time, or whether this interface could be grown. Other faces, endings or oxygen contents can give very different values."], "caution": "Some of these results are doubtful; see the notes after them.", "substrate": {"formula": "SrCu2O2", "space_group": "I4_1/amd", "lattice_lengths_A": [5.418, 5.418, 9.833], "face": "(100)", "cells_in_the_ending": 1, "outer_planes_before_relaxing": "Cu, Sr₂Cu₂O₄ at 1.4 Å, Cu₂ at 2.7 Å (the cut goes through a plane of Cu₂, and leaves it partly filled, with Cu)", "on_the_relaxed_bare_face": "each element's outermost atom lies at a depth of 0.0 Å for Cu, 0.4 Å for O and 0.5 Å for Sr", "hse06_gap_eV": 3.09, "r2scan_rvv10_gap_without_spin_orbit_coupling_eV": 2.03, "spin_orbit_coupling_included": true, "bare_ionisation_energy_eV": 4.73, "bare_electron_affinity_eV": 1.64}, "film": {"formula": "GaN", "space_group": "P6_3mc", "lattice_lengths_A": [3.182, 3.182, 5.183], "face": "(10-10)", "cells_in_the_ending": 1, "outer_planes_before_relaxing": "GaN, GaN at 0.9 Å, GaN at 2.8 Å", "on_the_relaxed_bare_face": "each element's outermost atom lies at a depth of 0.0 Å for N and 0.2 Å for Ga", "note": "The lattice lengths are the unstrained crystal's, and the bare levels the strained film's.", "hse06_gap_eV": 3.2, "r2scan_rvv10_gap_without_spin_orbit_coupling_eV": 2.32, "spin_orbit_coupling_included": true, "bare_ionisation_energy_eV": 6.53, "bare_electron_affinity_eV": 3.33}, "fit": "3 cells of GaN(10-10) on 1 of SrCu₂O₂(100), with [0001] along [010], in 53.3 Å² and 154 atoms; the film is strained by +4.5% and +3.0% in the plane and −2.0% along its normal", "values": {"valence_offset_eV": -0.56, "conduction_offset_eV": -0.45, "work_of_separation_J_per_m2": 1.49, "shortest_distance_across_A": 1.85, "interface_dipole_eV": 1.25, "alignment": "staggered (type II), with the lower conduction edge in GaN and the higher valence edge in SrCu₂O₂"}, "standard_errors": {}, "definitions": {"valence_offset_eV": "The film's valence edge less the substrate's.", "conduction_offset_eV": "The film's conduction edge less the substrate's.", "work_of_separation_J_per_m2": "The energy to part the interface into two relaxed slabs, with the film still strained.", "shortest_distance_across_A": "The shortest distance between an atom of the substrate and one of the film.", "interface_dipole_eV": "How far joining raises the film's levels against the substrate's, from where a common vacuum level puts them."}, "search": ["the learned potential PET-MAD, with D3's dispersion, relaxed 32 placings, and has a work of separation of 1.50 J/m² for this one", "SrCu₂O₂ ends, before relaxing and in one cell of its face, in Cu, Sr₂Cu₂O₄ at 1.4 Å, Cu₂ at 2.7 Å (the cut goes through a plane of Cu₂, and leaves it partly filled, with Cu)", "GaN ends, before relaxing and in one cell of its face, in GaN, GaN at 0.9 Å, GaN at 2.8 Å"], "other_endings": [], "bonding": "shortest distance across 1.85 Å (N–Cu, the film's atom first); contacts within 1.17 times their covalent radii and 0.7 Å of both atoms' shortest: N–Cu 1.9 per nm² at 1.85 Å, Ga–O 3.8 per nm² at 1.99–2.01 Å, N–Sr 1.9 per nm² at 2.53 Å", "structure": {"cell_A": [[5.418, 0.0, 0.0], [0.0, 9.833, 0.0], [0.0, 0.0, 50.4]], "symbols": "Cu Sr Sr Cu Cu O O O O Cu Cu Sr Sr Cu Cu O O O O Cu Cu Sr Sr Cu Cu O O O O Cu Cu Sr Sr Cu Cu O O O O Cu Cu Sr Sr Cu Cu O O O O Cu Cu Sr Sr Cu Cu O O O O Cu Cu Sr Sr Cu Cu O O O O Cu Ga N Ga N Ga N Ga N Ga N Ga N Ga N Ga N Ga N Ga N Ga N Ga N Ga N Ga N Ga N Ga N Ga N Ga N Ga N Ga N Ga N Ga N Ga N Ga N Ga N Ga N Ga N Ga N Ga N Ga N Ga N Ga N Ga N Ga N Ga N Ga N Ga N Ga N Ga N Ga N Ga N Ga N", "substrate_atoms": 70, "positions_from_the_learned_potential_A": [[5.42, 0.55, 7.05], [2.71, 2.34, 7.63], [0.0, 4.89, 7.61], [1.36, 8.48, 7.57], [4.05, 8.47, 7.57], [5.42, 2.39, 7.5], [2.7, 4.7, 7.64], [2.71, 9.7, 7.75], [5.42, 7.28, 7.75], [2.71, 5.97, 8.92], [0.0, 1.54, 9.21], [5.42, 7.35, 10.3], [2.71, 9.76, 10.32], [4.06, 3.64, 10.3], [1.36, 3.64, 10.3], [2.71, 7.28, 10.24], [5.42, 0.03, 10.35], [0.0, 4.89, 10.33], [2.71, 2.39, 10.3], [0.0, 1.19, 11.74], [2.71, 6.1, 11.64], [2.71, 2.46, 13.04], [5.42, 4.92, 13.04], [1.35, 8.6, 13.04], [4.06, 8.6, 13.04], [0.0, 2.47, 13.04], [2.71, 4.9, 13.04], [2.71, 0.01, 13.04], [5.42, 7.36, 13.04], [2.71, 6.15, 14.39], [0.0, 1.23, 14.39], [0.0, 7.37, 15.74], [2.71, 0.0, 15.74], [4.06, 3.69, 15.74], [1.35, 3.69, 15.74], [2.71, 7.39, 15.74], [5.42, 9.82, 15.74], [0.0, 4.93, 15.74], [2.71, 2.44, 15.74], [0.0, 1.23, 17.1], [2.71, 6.15, 17.1], [2.71, 2.46, 18.45], [0.0, 4.92, 18.45], [1.35, 8.6, 18.45], [4.06, 8.6, 18.45], [0.0, 2.47, 18.45], [2.71, 4.9, 18.45], [2.71, 0.01, 18.45], [5.42, 7.36, 18.45], [2.71, 5.94, 20.0], [0.01, 1.15, 19.72], [5.42, 7.29, 21.2], [2.7, 9.66, 21.1], [4.06, 3.66, 21.12], [1.37, 3.65, 21.13], [2.71, 7.11, 21.44], [0.03, 9.76, 21.07], [0.01, 4.87, 21.05], [2.71, 2.37, 21.11], [5.42, 1.29, 22.3], [2.73, 5.97, 22.92], [2.77, 2.52, 23.63], [0.02, 5.21, 24.21], [1.35, 8.83, 24.14], [4.14, 8.89, 24.09], [5.34, 2.67, 23.5], [2.82, 4.8, 24.42], [2.75, 0.22, 24.55], [0.0, 7.7, 23.54], [0.13, 1.4, 24.84], [5.15, 9.12, 43.15], [3.34, 9.12, 43.35], [2.64, 7.48, 42.66], [0.62, 7.48, 42.62], [5.29, 7.48, 40.71], [3.29, 7.48, 40.73], [2.62, 5.84, 39.89], [0.59, 5.84, 39.9], [5.31, 9.12, 38.06], [3.29, 9.12, 38.04], [2.6, 7.48, 37.17], [0.58, 7.48, 37.19], [5.31, 7.48, 35.36], [3.29, 7.48, 35.34], [2.6, 5.84, 34.47], [0.58, 5.84, 34.49], [5.31, 9.12, 32.66], [3.29, 9.12, 32.64], [2.6, 7.48, 31.77], [0.58, 7.48, 31.79], [5.31, 7.48, 29.98], [3.29, 7.47, 29.94], [2.59, 5.82, 29.13], [0.59, 5.83, 29.16], [5.32, 9.06, 27.26], [3.32, 9.09, 27.28], [2.48, 7.47, 26.7], [0.63, 7.44, 26.5], [5.15, 2.56, 43.15], [3.34, 2.56, 43.35], [2.64, 0.92, 42.66], [0.62, 0.92, 42.62], [5.29, 0.92, 40.71], [3.29, 0.92, 40.73], [2.62, 9.12, 39.89], [0.59, 9.12, 39.9], [5.31, 2.56, 38.06], [3.29, 2.56, 38.04], [2.6, 0.92, 37.17], [0.58, 0.92, 37.19], [5.31, 0.92, 35.36], [3.29, 0.92, 35.34], [2.6, 9.12, 34.47], [0.58, 9.12, 34.49], [5.31, 2.56, 32.66], [3.29, 2.56, 32.64], [2.6, 0.92, 31.77], [0.58, 0.92, 31.79], [5.31, 0.93, 29.95], [3.29, 0.95, 29.91], [2.58, 9.13, 29.14], [0.58, 9.11, 29.12], [5.31, 2.61, 27.22], [3.27, 2.58, 27.04], [2.54, 0.82, 26.44], [0.6, 0.89, 26.55], [5.15, 5.84, 43.15], [3.34, 5.84, 43.35], [2.64, 4.2, 42.66], [0.62, 4.2, 42.62], [5.29, 4.2, 40.71], [3.29, 4.2, 40.73], [2.62, 2.56, 39.89], [0.59, 2.56, 39.9], [5.31, 5.84, 38.06], [3.29, 5.84, 38.04], [2.6, 4.2, 37.17], [0.58, 4.2, 37.19], [5.31, 4.2, 35.36], [3.29, 4.2, 35.34], [2.6, 2.56, 34.47], [0.58, 2.56, 34.49], [5.31, 5.84, 32.66], [3.29, 5.84, 32.64], [2.6, 4.2, 31.77], [0.58, 4.2, 31.79], [5.31, 4.18, 29.97], [3.29, 4.18, 29.92], [2.57, 2.57, 29.01], [0.56, 2.57, 29.08], [5.34, 5.84, 27.33], [3.33, 5.85, 27.25], [2.49, 4.33, 26.36], [0.58, 4.25, 26.45]], "relaxed_positions_A": [[5.42, 0.55, 7.05], [2.71, 2.34, 7.63], [0.0, 4.89, 7.61], [1.36, 8.48, 7.57], [4.05, 8.47, 7.57], [5.42, 2.39, 7.5], [2.7, 4.7, 7.64], [2.71, 9.7, 7.75], [5.42, 7.28, 7.75], [2.71, 5.97, 8.92], [0.0, 1.54, 9.21], [5.42, 7.35, 10.3], [2.71, 9.76, 10.32], [4.06, 3.64, 10.3], [1.36, 3.64, 10.3], [2.71, 7.28, 10.24], [5.42, 0.03, 10.35], [0.0, 4.89, 10.33], [2.71, 2.39, 10.3], [0.0, 1.19, 11.74], [2.71, 6.1, 11.64], [2.71, 2.46, 13.04], [5.42, 4.92, 13.04], [1.35, 8.6, 13.04], [4.06, 8.6, 13.04], [0.0, 2.47, 13.04], [2.71, 4.9, 13.04], [2.71, 0.01, 13.04], [5.42, 7.36, 13.04], [2.71, 6.15, 14.39], [0.0, 1.23, 14.39], [0.0, 7.37, 15.74], [2.71, 0.0, 15.74], [4.06, 3.69, 15.74], [1.35, 3.69, 15.74], [2.71, 7.39, 15.74], [5.42, 9.82, 15.74], [0.0, 4.93, 15.74], [2.71, 2.44, 15.74], [0.0, 1.23, 17.1], [2.71, 6.15, 17.1], [2.71, 2.46, 18.45], [0.0, 4.92, 18.45], [1.35, 8.6, 18.45], [4.06, 8.6, 18.45], [0.0, 2.47, 18.45], [2.71, 4.9, 18.45], [2.71, 0.01, 18.45], [5.42, 7.36, 18.45], [2.71, 5.94, 20.0], [0.01, 1.15, 19.72], [5.42, 7.28, 21.19], [2.71, 9.65, 21.1], [4.06, 3.64, 21.11], [1.36, 3.63, 21.12], [2.71, 7.11, 21.44], [0.03, 9.74, 21.07], [0.01, 4.86, 21.08], [2.71, 2.35, 21.09], [5.41, 1.28, 22.28], [2.74, 6.0, 22.94], [2.77, 2.52, 23.6], [0.02, 5.16, 24.15], [1.34, 8.78, 24.15], [4.1, 8.84, 24.11], [5.33, 2.67, 23.47], [2.81, 4.8, 24.41], [2.74, 0.21, 24.54], [-0.03, 7.66, 23.55], [0.13, 1.4, 24.82], [5.15, 9.14, 43.15], [3.33, 9.13, 43.35], [2.64, 7.5, 42.65], [0.61, 7.5, 42.62], [5.29, 7.5, 40.7], [3.29, 7.5, 40.72], [2.61, 5.86, 39.88], [0.59, 5.86, 39.89], [5.3, 9.14, 38.05], [3.29, 9.14, 38.04], [2.59, 7.5, 37.17], [0.58, 7.5, 37.18], [5.3, 7.5, 35.35], [3.29, 7.5, 35.34], [2.59, 5.86, 34.47], [0.58, 5.86, 34.48], [5.3, 9.14, 32.65], [3.29, 9.14, 32.64], [2.59, 7.5, 31.77], [0.58, 7.5, 31.78], [5.31, 7.5, 29.96], [3.29, 7.49, 29.94], [2.59, 5.84, 29.11], [0.58, 5.85, 29.15], [5.33, 9.09, 27.25], [3.33, 9.11, 27.29], [2.49, 7.5, 26.65], [0.64, 7.47, 26.52], [5.15, 2.58, 43.15], [3.33, 2.58, 43.35], [2.64, 0.94, 42.65], [0.61, 0.94, 42.62], [5.29, 0.94, 40.7], [3.29, 0.94, 40.72], [2.61, 9.13, 39.88], [0.59, 9.13, 39.89], [5.3, 2.58, 38.05], [3.29, 2.58, 38.04], [2.59, 0.94, 37.17], [0.58, 0.94, 37.18], [5.3, 0.94, 35.35], [3.29, 0.94, 35.34], [2.59, 9.13, 34.47], [0.58, 9.14, 34.48], [5.3, 2.58, 32.65], [3.29, 2.58, 32.64], [2.59, 0.94, 31.77], [0.58, 0.94, 31.78], [5.31, 0.95, 29.94], [3.28, 0.97, 29.91], [2.58, 9.14, 29.13], [0.58, 9.14, 29.12], [5.31, 2.63, 27.21], [3.27, 2.59, 27.05], [2.54, 0.83, 26.42], [0.6, 0.91, 26.54], [5.15, 5.86, 43.15], [3.33, 5.86, 43.35], [2.64, 4.22, 42.65], [0.61, 4.22, 42.62], [5.29, 4.22, 40.7], [3.29, 4.22, 40.72], [2.61, 2.58, 39.88], [0.59, 2.58, 39.89], [5.3, 5.86, 38.05], [3.29, 5.86, 38.04], [2.59, 4.22, 37.17], [0.58, 4.22, 37.18], [5.3, 4.22, 35.35], [3.29, 4.22, 35.34], [2.59, 2.58, 34.47], [0.58, 2.58, 34.48], [5.3, 5.86, 32.65], [3.29, 5.86, 32.64], [2.59, 4.22, 31.77], [0.58, 4.22, 31.78], [5.31, 4.21, 29.96], [3.29, 4.2, 29.91], [2.57, 2.59, 28.99], [0.56, 2.59, 29.08], [5.34, 5.86, 27.31], [3.33, 5.87, 27.24], [2.5, 4.35, 26.34], [0.58, 4.26, 26.45]], "largest_force_eV_per_A": 0.078}, "notes_on_the_results": {"warnings": ["SrCu₂O₂'s bare levels, and so the dipole, are those of its partly filled plane, and may be far from a real surface's. So may the line-up, where the crystals hardly bond."]}, "run_times": ["structure search with the learned potential PET-MAD and D3 (154 atoms): 359 s on 16 vCPUs (AMD EPYC).", "r²SCAN+rVV10 potentials and edges of a bulk crystal in our DFT code, 2 runs (4 to 10 atoms): 6 to 8 s each on 16 vCPUs (Intel Xeon).", "HSE06 band edges of a bulk crystal in our DFT code, 2 runs (4 to 10 atoms): 9 to 11 s each on 16 vCPUs (AMD EPYC, Intel Xeon).", "r²SCAN+rVV10 relaxation of a slab in our DFT code, 3 runs (70 to 154 atoms): 57 to 445 s each on 16 vCPUs (AMD EPYC, Intel Xeon).", "r²SCAN+rVV10 single point of a slab in our DFT code, 3 runs (70 to 154 atoms): 35 to 143 s each on 16 vCPUs (AMD EPYC)."]}